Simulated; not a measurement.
{"material": "P-3m1 HfSe₂(0001) on F-43m ScPdSb(110)", "family": "junctions of semiconductors and insulators", "design": {"substrate": "ScPdSb", "film": "HfSe2", "fit": 1}, "method": "One abrupt interface between two stoichiometric slabs in vacuum, at 0 K, with the film strained to the substrate. Indices are on the axes of each space group's standard setting. Each crystal was relaxed beforehand in r²SCAN+rVV10 in VASP. The learned potential PET-MAD ranked its faces and endings, and with D3 chose the arrangement, and but for magnetic metals and some other magnets set the film's thinning and inner displacements and each slab's far face, which DFT holds as they are. r²SCAN+rVV10 in our DFT code (PAW, 480 eV, dipole correction) relaxed up to 6 Å on each side of the interface, and the same atoms of each slab alone, for up to three pairs of endings. The values are those of the pair with the highest work of separation less the cost of its two cuts, which is the potential's less what the bare slabs gain in DFT. Band edges are those of the unstrained bulk crystals in HSE06, plus any spin–orbit shift from r²SCAN in VASP, lined up by the atoms' potentials in each slab's middle, and followed to the interface along any field there.", "check_against_measurements": {"summary": "The valence offsets were compared with published measurements on 103 pairs, whatever face was measured, and the conduction offsets on 40, many of them derived from measured gaps. They were 0.91 and 0.93 eV off (root mean square). Half of the valence offsets were within 0.38 eV, but 19 missed by over 1 eV, and the worst by 3.9 eV. Sorted afterwards, those with a face that is said to be made neutral by a partly filled plane, or with a warning of a field, did no better than predicting no change, and those with a gap of over 6 eV were about 1.2 eV off. The work and the dipole are unchecked. About a fifth of the library was added after this comparison: most of its magnets, ordered alloys and semimetals, every crystal of over 24 atoms, and those with Pr, Nd or a noble gas.", "properties": {"valence offset": {"bar": "missed, with a mean error in a change of 0.92 eV, against a bar of 0.35 and 1.76 for predicting no change", "least_change_taken_as_resolved": "0.95 eV"}, "conduction offset": {"bar": "missed, with a mean error in a change of 0.70 eV, against a bar of 0.35 and 1.42 for predicting no change", "least_change_taken_as_resolved": "0.95 eV"}}}, "known_limit": "Our DFT code often warns that a k-mesh, which is shifted off Γ, lacks the crystal's symmetry. For 107 bulk crystals with that warning, the HSE06 gaps were within 0.1 eV of VASP's. Its effect on the slabs is untested.", "warnings": ["Nothing tests how far the two crystals would react in time, or whether this interface could be grown. Other faces, endings or oxygen contents can give very different values."], "caution": "Some of these results are doubtful; see the notes after them.", "substrate": {"formula": "ScPdSb", "space_group": "F-43m", "lattice_lengths_A": [6.328, 6.328, 6.328], "face": "(110)", "cells_in_the_ending": 1, "outer_planes_before_relaxing": "ScPdSb, ScPdSb at 2.2 Å", "on_the_relaxed_bare_face": "each element's outermost atom lies at a depth of 0.0 Å for Sb, 0.3 Å for Sc and 0.3 Å for Pd", "hse06_gap_eV": 0.4, "r2scan_rvv10_gap_without_spin_orbit_coupling_eV": 0.33, "spin_orbit_coupling_included": true, "bare_ionisation_energy_eV": 3.99, "bare_electron_affinity_eV": 3.59}, "film": {"formula": "HfSe2", "space_group": "P-3m1", "lattice_lengths_A": [3.755, 3.755, 6.19], "face": "(0001)", "cells_in_the_ending": 1, "outer_planes_before_relaxing": "Se, Hf at 1.6 Å", "on_the_relaxed_bare_face": "each element's outermost atom lies at a depth of 0.0 Å for Se and 1.6 Å for Hf", "note": "The lattice lengths are the unstrained crystal's, and the bare levels the strained film's.", "hse06_gap_eV": 1.0, "r2scan_rvv10_gap_without_spin_orbit_coupling_eV": 0.78, "spin_orbit_coupling_included": true, "bare_ionisation_energy_eV": 5.68, "bare_electron_affinity_eV": 4.68}, "fit": "10 cells of HfSe₂(0001) on 4 of ScPdSb(110), with [1-100] along [001], in 113.3 Å² and 240 atoms; the film is strained by −2.7% and −4.7% in the plane and +2.6% along its normal", "values": {"valence_offset_eV": -0.68, "conduction_offset_eV": -0.08, "work_of_separation_J_per_m2": 0.72, "shortest_distance_across_A": 2.59, "interface_dipole_eV": 1.01, "alignment": "between types I and II, as the two conduction edges are nearly level"}, "standard_errors": {}, "definitions": {"valence_offset_eV": "The film's valence edge less the substrate's.", "conduction_offset_eV": "The film's conduction edge less the substrate's.", "work_of_separation_J_per_m2": "The energy to part the interface into two relaxed slabs, with the film still strained.", "shortest_distance_across_A": "The shortest distance between an atom of the substrate and one of the film.", "interface_dipole_eV": "How far joining raises the film's levels against the substrate's, from where a common vacuum level puts them."}, "search": ["the learned potential PET-MAD, with D3's dispersion, relaxed 32 placings, and has a work of separation of 0.88 J/m² for this one", "ScPdSb ends, before relaxing and in one cell of its face, in ScPdSb, ScPdSb at 2.2 Å", "HfSe₂ ends, before relaxing and in one cell of its face, in Se, Hf at 1.6 Å"], "other_endings": [], "bonding": "shortest distance across 2.59 Å (Se–Pd, the film's atom first); contacts within 1.17 times their covalent radii and 0.7 Å of both atoms' shortest: Se–Pd 3.5 per nm² at 2.59–2.98 Å, Se–Sc 7.1 per nm² at 2.83–3.21 Å", "structure": {"cell_A": [[0.0, 6.328, 0.0], [-17.898, 0.0, 0.0], [0.0, 0.0, 60.48]], "symbols": "Sc Pd Sb Sc Pd Sb Sc Pd Sb Sc Pd Sb Sc Pd Sb Sc Pd Sb Sc Pd Sb Sc Pd Sb Sc Pd Sb Sc Pd Sb Sc Pd Sb Sc Pd Sb Sc Pd Sb Sc Pd Sb Sc Pd Sb Sc Pd Sb Sc Pd Sb Sc Pd Sb Sc Pd Sb Sc Pd Sb Sc Pd Sb Sc Pd Sb Sc Pd Sb Sc Pd Sb Sc Pd Sb Sc Pd Sb Sc Pd Sb Sc Pd Sb Sc Pd Sb Sc Pd Sb Sc Pd Sb Sc Pd Sb Sc Pd Sb Sc Pd Sb Sc Pd Sb Sc Pd Sb Sc Pd Sb Sc Pd Sb Sc Pd Sb Sc Pd Sb Se Hf Se Se Hf Se Se Hf Se Se Hf Se Se Hf Se Se Hf Se Se Hf Se Se Hf Se Se Hf Se Se Hf Se Se Hf Se Se Hf Se Se Hf Se Se Hf Se Se Hf Se Se Hf Se Se Hf Se Se Hf Se Se Hf Se Se Hf Se Se Hf Se Se Hf Se Se Hf Se Se Hf Se Se Hf Se Se Hf Se Se Hf Se Se Hf Se Se Hf Se Se Hf Se Se Hf Se Se Hf Se Se Hf Se Se Hf Se Se Hf Se Se Hf Se Se Hf Se Se Hf Se Se Hf Se Se Hf Se", "substrate_atoms": 120, "positions_from_the_learned_potential_A": [[-11.18, 3.11, 7.96], [-13.42, 1.5, 7.94], [-11.18, 6.23, 7.68], [-13.42, 6.32, 10.04], [-11.19, 4.74, 10.1], [-13.42, 3.17, 10.06], [-11.19, 3.16, 12.3], [-13.42, 1.58, 12.3], [-11.19, 0.0, 12.3], [-13.42, 0.0, 14.54], [-11.19, 4.75, 14.54], [-13.42, 3.16, 14.54], [-11.19, 3.16, 16.78], [-13.42, 1.58, 16.78], [-11.19, 0.0, 16.78], [-13.42, 0.0, 19.02], [-11.19, 4.75, 19.02], [-13.42, 3.16, 19.02], [-11.19, 3.16, 21.25], [-13.42, 1.58, 21.25], [-11.19, 0.0, 21.25], [-13.42, 6.3, 23.46], [-11.18, 4.76, 23.49], [-13.42, 3.16, 23.45], [-11.18, 3.19, 25.68], [-13.42, 1.54, 25.63], [-11.18, 0.03, 25.74], [-13.43, 0.2, 28.04], [-11.22, 4.87, 27.93], [-13.43, 3.28, 27.67], [-6.71, 3.11, 7.96], [-8.94, 1.5, 7.94], [-6.7, 6.23, 7.68], [-8.95, 6.32, 10.04], [-6.71, 4.74, 10.1], [-8.95, 3.17, 10.06], [-6.71, 3.16, 12.3], [-8.95, 1.58, 12.3], [-6.71, 0.0, 12.3], [-8.95, 0.0, 14.54], [-6.71, 4.75, 14.54], [-8.95, 3.16, 14.54], [-6.71, 3.16, 16.78], [-8.95, 1.58, 16.78], [-6.71, 0.0, 16.78], [-8.95, 0.0, 19.02], [-6.71, 4.75, 19.02], [-8.95, 3.16, 19.02], [-6.71, 3.16, 21.25], [-8.95, 1.58, 21.25], [-6.71, 0.0, 21.25], [-8.94, 6.31, 23.47], [-6.71, 4.76, 23.51], [-8.94, 3.16, 23.47], [-6.7, 3.21, 25.74], [-8.95, 1.55, 25.66], [-6.71, 0.06, 25.78], [-8.98, 0.19, 28.15], [-6.77, 4.85, 27.92], [-8.98, 3.24, 27.75], [-2.23, 3.11, 7.96], [-4.47, 1.5, 7.94], [-2.23, 6.23, 7.68], [-4.47, 6.32, 10.04], [-2.24, 4.74, 10.1], [-4.47, 3.17, 10.06], [-2.24, 3.16, 12.3], [-4.47, 1.58, 12.3], [-2.24, 0.0, 12.3], [-4.47, 0.0, 14.54], [-2.24, 4.75, 14.54], [-4.47, 3.16, 14.54], [-2.24, 3.16, 16.78], [-4.47, 1.58, 16.78], [-2.24, 0.0, 16.78], [-4.47, 0.0, 19.02], [-2.24, 4.75, 19.02], [-4.47, 3.16, 19.02], [-2.24, 3.16, 21.25], [-4.47, 1.58, 21.25], [-2.24, 0.0, 21.25], [-4.47, 6.32, 23.5], [-2.25, 4.76, 23.5], [-4.48, 3.15, 23.48], [-2.24, 3.2, 25.72], [-4.47, 1.57, 25.71], [-2.24, 0.05, 25.77], [-4.45, 0.23, 28.27], [-2.17, 4.86, 27.93], [-4.47, 3.27, 27.8], [-15.66, 3.11, 7.96], [-17.89, 1.5, 7.94], [-15.65, 6.23, 7.68], [-17.9, 6.32, 10.04], [-15.66, 4.74, 10.1], [-17.9, 3.17, 10.06], [-15.66, 3.16, 12.3], [0.0, 1.58, 12.3], [-15.66, 0.0, 12.3], [-17.9, 0.0, 14.54], [-15.66, 4.75, 14.54], [0.0, 3.16, 14.54], [-15.66, 3.16, 16.78], [0.0, 1.58, 16.78], [-15.66, 0.0, 16.78], [0.0, 0.0, 19.02], [-15.66, 4.75, 19.02], [-17.9, 3.16, 19.02], [-15.66, 3.16, 21.25], [-17.9, 1.58, 21.25], [-15.66, 0.0, 21.25], [-0.01, 6.31, 23.47], [-15.67, 4.75, 23.48], [-0.01, 3.16, 23.46], [-15.66, 3.19, 25.67], [-17.9, 1.55, 25.64], [-15.66, 0.03, 25.73], [-17.87, 0.2, 28.11], [-15.65, 4.87, 27.92], [-17.87, 3.24, 27.72], [-9.93, 5.74, 52.8], [-8.15, 0.49, 51.19], [-8.14, 4.71, 49.58], [-9.93, 5.77, 46.41], [-8.14, 0.51, 44.8], [-8.14, 4.74, 43.18], [-9.93, 5.77, 40.06], [-8.14, 0.51, 38.45], [-8.14, 4.74, 36.84], [-9.93, 5.81, 33.78], [-8.13, 0.59, 32.21], [-8.09, 4.86, 30.5], [-13.51, 5.74, 52.8], [-11.72, 0.49, 51.19], [-11.72, 4.71, 49.58], [-13.51, 5.77, 46.41], [-11.72, 0.51, 44.8], [-11.72, 4.74, 43.18], [-13.51, 5.77, 40.06], [-11.72, 0.51, 38.45], [-11.72, 4.74, 36.84], [-13.53, 5.78, 33.77], [-11.72, 0.54, 32.22], [-11.69, 4.83, 30.48], [-11.72, 2.58, 52.8], [-9.94, 3.65, 51.19], [-9.93, 1.54, 49.58], [-11.72, 2.61, 46.41], [-9.93, 3.67, 44.8], [-9.93, 1.57, 43.18], [-11.72, 2.61, 40.06], [-9.93, 3.67, 38.45], [-9.93, 1.57, 36.84], [-11.73, 2.68, 33.72], [-9.92, 3.74, 32.15], [-9.95, 1.61, 30.52], [-17.09, 5.74, 52.8], [-15.3, 0.49, 51.19], [-15.3, 4.71, 49.58], [-17.09, 5.77, 46.41], [-15.3, 0.51, 44.8], [-15.3, 4.74, 43.18], [-17.09, 5.77, 40.06], [-15.3, 0.51, 38.45], [-15.3, 4.74, 36.84], [-17.12, 5.8, 33.76], [-15.32, 0.54, 32.21], [-15.34, 4.82, 30.48], [-15.3, 2.58, 52.8], [-13.51, 3.65, 51.19], [-13.51, 1.54, 49.58], [-15.3, 2.61, 46.41], [-13.51, 3.67, 44.8], [-13.51, 1.57, 43.18], [-15.3, 2.61, 40.06], [-13.51, 3.67, 38.45], [-13.51, 1.57, 36.84], [-15.32, 2.68, 33.71], [-13.52, 3.72, 32.12], [-13.52, 1.58, 30.52], [-2.77, 5.74, 52.8], [-0.99, 0.49, 51.19], [-0.98, 4.71, 49.58], [-2.77, 5.77, 46.41], [-0.98, 0.51, 44.8], [-0.98, 4.74, 43.18], [-2.77, 5.77, 40.06], [-0.98, 0.51, 38.45], [-0.98, 4.74, 36.84], [-2.78, 5.85, 33.8], [-1.02, 0.58, 32.19], [-1.08, 4.86, 30.46], [-0.98, 2.58, 52.8], [-17.09, 3.65, 51.19], [-17.09, 1.54, 49.58], [-0.98, 2.61, 46.41], [-17.09, 3.67, 44.8], [-17.09, 1.57, 43.18], [-0.98, 2.61, 40.06], [-17.09, 3.67, 38.45], [-17.09, 1.57, 36.84], [-0.99, 2.69, 33.75], [-17.13, 3.73, 32.12], [-17.1, 1.6, 30.51], [-6.35, 5.74, 52.8], [-4.57, 0.49, 51.19], [-4.56, 4.71, 49.58], [-6.35, 5.77, 46.41], [-4.56, 0.51, 44.8], [-4.56, 4.74, 43.18], [-6.35, 5.77, 40.06], [-4.56, 0.51, 38.45], [-4.56, 4.74, 36.84], [-6.36, 5.85, 33.81], [-4.58, 0.63, 32.23], [-4.59, 4.86, 30.6], [-4.56, 2.58, 52.8], [-2.78, 3.65, 51.19], [-2.77, 1.54, 49.58], [-4.56, 2.61, 46.41], [-2.77, 3.67, 44.8], [-2.77, 1.57, 43.18], [-4.56, 2.61, 40.06], [-2.77, 3.67, 38.45], [-2.77, 1.57, 36.84], [-4.57, 2.73, 33.8], [-2.79, 3.76, 32.19], [-2.8, 1.64, 30.5], [-8.14, 2.58, 52.8], [-6.36, 3.65, 51.19], [-6.35, 1.54, 49.58], [-8.14, 2.61, 46.41], [-6.35, 3.67, 44.8], [-6.35, 1.57, 43.18], [-8.14, 2.61, 40.06], [-6.35, 3.67, 38.45], [-6.35, 1.57, 36.84], [-8.16, 2.7, 33.78], [-6.36, 3.76, 32.21], [-6.36, 1.65, 30.5]], "relaxed_positions_A": [[-11.18, 3.11, 7.96], [-13.42, 1.5, 7.94], [-11.18, 6.23, 7.68], [-13.42, 6.32, 10.04], [-11.19, 4.74, 10.1], [-13.42, 3.17, 10.06], [-11.19, 3.16, 12.3], [-13.42, 1.58, 12.3], [-11.19, 0.0, 12.3], [-13.42, 0.0, 14.54], [-11.19, 4.75, 14.54], [-13.42, 3.16, 14.54], [-11.19, 3.16, 16.78], [-13.42, 1.58, 16.78], [-11.19, 0.0, 16.78], [-13.42, 0.0, 19.02], [-11.19, 4.75, 19.02], [-13.42, 3.16, 19.02], [-11.19, 3.16, 21.25], [-13.42, 1.58, 21.25], [-11.19, 0.0, 21.25], [-13.42, 6.3, 23.47], [-11.18, 4.76, 23.48], [-13.42, 3.16, 23.46], [-11.19, 3.21, 25.72], [-13.42, 1.53, 25.62], [-11.18, 0.03, 25.75], [-13.43, 0.22, 28.07], [-11.21, 4.89, 27.94], [-13.43, 3.26, 27.7], [-6.71, 3.11, 7.96], [-8.94, 1.5, 7.94], [-6.7, 6.23, 7.68], [-8.95, 6.32, 10.04], [-6.71, 4.74, 10.1], [-8.95, 3.17, 10.06], [-6.71, 3.16, 12.3], [-8.95, 1.58, 12.3], [-6.71, 0.0, 12.3], [-8.95, 0.0, 14.54], [-6.71, 4.75, 14.54], [-8.95, 3.16, 14.54], [-6.71, 3.16, 16.78], [-8.95, 1.58, 16.78], [-6.71, 0.0, 16.78], [-8.95, 0.0, 19.02], [-6.71, 4.75, 19.02], [-8.95, 3.16, 19.02], [-6.71, 3.16, 21.25], [-8.95, 1.58, 21.25], [-6.71, 0.0, 21.25], [-8.94, 6.31, 23.49], [-6.71, 4.77, 23.5], [-8.94, 3.16, 23.47], [-6.71, 3.22, 25.74], [-8.95, 1.55, 25.66], [-6.71, 0.07, 25.77], [-8.97, 0.21, 28.16], [-6.74, 4.87, 27.88], [-8.96, 3.25, 27.75], [-2.23, 3.11, 7.96], [-4.47, 1.5, 7.94], [-2.23, 6.23, 7.68], [-4.47, 6.32, 10.04], [-2.24, 4.74, 10.1], [-4.47, 3.17, 10.06], [-2.24, 3.16, 12.3], [-4.47, 1.58, 12.3], [-2.24, 0.0, 12.3], [-4.47, 0.0, 14.54], [-2.24, 4.75, 14.54], [-4.47, 3.16, 14.54], [-2.24, 3.16, 16.78], [-4.47, 1.58, 16.78], [-2.24, 0.0, 16.78], [-4.47, 0.0, 19.02], [-2.24, 4.75, 19.02], [-4.47, 3.16, 19.02], [-2.24, 3.16, 21.25], [-4.47, 1.58, 21.25], [-2.24, 0.0, 21.25], [-4.47, 6.32, 23.51], [-2.24, 4.77, 23.5], [-4.48, 3.16, 23.48], [-2.24, 3.22, 25.74], [-4.47, 1.57, 25.7], [-2.24, 0.06, 25.77], [-4.47, 0.27, 28.26], [-2.2, 4.88, 27.91], [-4.47, 3.28, 27.8], [-15.66, 3.11, 7.96], [-17.89, 1.5, 7.94], [-15.65, 6.23, 7.68], [-17.9, 6.32, 10.04], [-15.66, 4.74, 10.1], [-17.9, 3.17, 10.06], [-15.66, 3.16, 12.3], [0.0, 1.58, 12.3], [-15.66, 0.0, 12.3], [-17.9, 0.0, 14.54], [-15.66, 4.75, 14.54], [0.0, 3.16, 14.54], [-15.66, 3.16, 16.78], [0.0, 1.58, 16.78], [-15.66, 0.0, 16.78], [0.0, 0.0, 19.02], [-15.66, 4.75, 19.02], [-17.9, 3.16, 19.02], [-15.66, 3.16, 21.25], [-17.9, 1.58, 21.25], [-15.66, 0.0, 21.25], [-0.01, 6.31, 23.49], [-15.66, 4.76, 23.48], [-0.01, 3.16, 23.47], [-15.66, 3.2, 25.71], [-17.9, 1.54, 25.65], [-15.67, 0.03, 25.75], [-17.89, 0.21, 28.13], [-15.65, 4.89, 27.94], [-17.89, 3.25, 27.74], [-9.94, 5.74, 52.82], [-8.16, 0.49, 51.21], [-8.15, 4.71, 49.6], [-9.94, 5.77, 46.43], [-8.15, 0.51, 44.81], [-8.15, 4.74, 43.2], [-9.94, 5.77, 40.08], [-8.15, 0.51, 38.46], [-8.15, 4.74, 36.85], [-9.92, 5.77, 33.81], [-8.13, 0.56, 32.21], [-8.11, 4.82, 30.53], [-13.52, 5.74, 52.82], [-11.74, 0.49, 51.21], [-11.73, 4.71, 49.6], [-13.52, 5.77, 46.43], [-11.73, 0.51, 44.81], [-11.73, 4.74, 43.2], [-13.52, 5.77, 40.08], [-11.73, 0.51, 38.46], [-11.73, 4.74, 36.85], [-13.52, 5.74, 33.81], [-11.72, 0.52, 32.25], [-11.7, 4.79, 30.51], [-11.73, 2.58, 52.82], [-9.95, 3.65, 51.21], [-9.94, 1.55, 49.6], [-11.73, 2.61, 46.43], [-9.94, 3.67, 44.81], [-9.94, 1.57, 43.2], [-11.73, 2.61, 40.08], [-9.94, 3.67, 38.46], [-9.94, 1.57, 36.85], [-11.73, 2.65, 33.76], [-9.92, 3.71, 32.17], [-9.95, 1.57, 30.54], [-17.1, 5.74, 52.82], [-15.32, 0.49, 51.21], [-15.31, 4.71, 49.6], [-17.1, 5.77, 46.43], [-15.31, 0.51, 44.81], [-15.31, 4.74, 43.2], [-17.1, 5.77, 40.08], [-15.31, 0.51, 38.46], [-15.31, 4.74, 36.85], [-17.13, 5.76, 33.81], [-15.32, 0.51, 32.26], [-15.34, 4.79, 30.52], [-15.31, 2.58, 52.82], [-13.53, 3.65, 51.21], [-13.52, 1.55, 49.6], [-15.31, 2.61, 46.43], [-13.52, 3.67, 44.81], [-13.52, 1.57, 43.2], [-15.31, 2.61, 40.08], [-13.52, 3.67, 38.46], [-13.52, 1.57, 36.85], [-15.32, 2.65, 33.75], [-13.52, 3.7, 32.14], [-13.52, 1.54, 30.57], [-2.78, 5.74, 52.82], [-1.0, 0.49, 51.21], [-0.99, 4.71, 49.6], [-2.78, 5.77, 46.43], [-0.99, 0.51, 44.81], [-0.99, 4.74, 43.2], [-2.78, 5.77, 40.08], [-0.99, 0.51, 38.46], [-0.99, 4.74, 36.85], [-2.79, 5.8, 33.82], [-1.02, 0.55, 32.21], [-1.05, 4.81, 30.51], [-0.99, 2.58, 52.82], [-17.1, 3.65, 51.21], [-17.1, 1.55, 49.6], [-0.99, 2.61, 46.43], [-17.1, 3.67, 44.81], [-17.1, 1.57, 43.2], [-0.99, 2.61, 40.08], [-17.1, 3.67, 38.46], [-17.1, 1.57, 36.85], [-1.0, 2.65, 33.78], [-17.13, 3.71, 32.16], [-17.09, 1.56, 30.54], [-6.36, 5.74, 52.82], [-4.58, 0.49, 51.21], [-4.57, 4.71, 49.6], [-6.36, 5.77, 46.43], [-4.57, 0.51, 44.81], [-4.57, 4.74, 43.2], [-6.36, 5.77, 40.08], [-4.57, 0.51, 38.46], [-4.57, 4.74, 36.85], [-6.36, 5.81, 33.82], [-4.58, 0.58, 32.23], [-4.58, 4.82, 30.6], [-4.57, 2.58, 52.82], [-2.79, 3.65, 51.21], [-2.78, 1.55, 49.6], [-4.57, 2.61, 46.43], [-2.78, 3.67, 44.81], [-2.78, 1.57, 43.2], [-4.57, 2.61, 40.08], [-2.78, 3.67, 38.46], [-2.78, 1.57, 36.85], [-4.57, 2.67, 33.81], [-2.8, 3.72, 32.2], [-2.79, 1.6, 30.5], [-8.15, 2.58, 52.82], [-6.37, 3.65, 51.21], [-6.36, 1.55, 49.6], [-8.15, 2.61, 46.43], [-6.36, 3.67, 44.81], [-6.36, 1.57, 43.2], [-8.15, 2.61, 40.08], [-6.36, 3.67, 38.46], [-6.36, 1.57, 36.85], [-8.15, 2.66, 33.78], [-6.36, 3.72, 32.2], [-6.35, 1.61, 30.49]], "largest_force_eV_per_A": 0.017}, "notes_on_the_results": {"warnings": ["In the slab of HfSe₂, the elements' potentials have shifted from the bulk's by amounts that differ by 0.39 eV, and their mean places its edges.", "The joined cell has next to no gap in r²SCAN, so the offsets depend on how the states there are filled."]}, "run_times": ["structure search with the learned potential PET-MAD and D3 (240 atoms): 160 s on 16 vCPUs (Intel Xeon).", "r²SCAN+rVV10 potentials and edges of a bulk crystal in our DFT code, 2 runs (3 atoms): 3 to 10 s each on 16 vCPUs (AMD EPYC, Intel Xeon).", "HSE06 band edges of a bulk crystal in our DFT code, 2 runs (3 atoms): 6 to 9 s each on 16 vCPUs (AMD EPYC).", "r²SCAN+rVV10 relaxation of a slab in our DFT code (240 atoms): 2,043 s on 60 vCPUs (AMD EPYC).", "r²SCAN+rVV10 single point of a slab in our DFT code (240 atoms): 590 s on 60 vCPUs (AMD EPYC).", "r²SCAN+rVV10 relaxation of a slab in our DFT code, 2 runs (120 atoms): 284 to 596 s each on 16 vCPUs (AMD EPYC, Intel Xeon).", "r²SCAN+rVV10 single point of a slab in our DFT code, 2 runs (120 atoms): 217 to 230 s each on 16 vCPUs (AMD EPYC)."]}